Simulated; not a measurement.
{"reaction": "Ga(CH3)3 + AlH3 → GaH(CH3)2 + AlH2(CH3)", "what": "Exchange of ligands in the gas: CH3 on Ga changes places with H on the Al of AlH3.", "about": "One reaction of two uncharged molecules in the gas. The first is a precursor for atomic layer or chemical vapour deposition, a fragment of one or the product of its earlier exchanges, and the other a co-reactant, etchant, by-product or radical that it may meet. Such reactions run where doses overlap, and are only analogues of those on a surface. The reaction was listed by rule, so the same pair may react faster in another way, and its molecules may never have been made. Each is taken as a monomer, though some, such as BH3 and many of Al's, dimerise. Formulas show which atoms are joined, and no multiple bonds.", "method": {"program": "PySCF 2.15.1, in Gaussian basis sets with density fitting. Elements beyond Kr have scalar-relativistic core potentials, and lighter ones no relativity.", "search": "The learned potential OrbMol-v2 searched each molecule's shapes, conformers and spins. It sought the path from random guesses with the bonds half made, and by drawing the free molecules together, and followed each saddle down on both sides. Isomers of one complex are taken to interconvert freely.", "structures": "The lowest few forms of each molecule and the lowest path's saddles were relaxed in ωB97X-D3(BJ), in def2-TZVP with def2-SVP on C and H. So were that path's intermediates, and the reactants' complex and the deepest one where the potential binds them by over 34 kJ/mol, in one whole spin. That functional also gave the harmonic vibrations (by finite differences), the dipoles, the Mayer bond orders and the Hirshfeld charges, whose free atoms are spherical, spin-restricted Hartree–Fock ones.", "energies": "Single points on those structures in def2-TZVPD, with no counterpoise correction. ωB97M-V is the main method, and each molecule has the spin that is lowest in it. Open shells are unrestricted, and so is a singlet saddle, pair's complex or molecule with a partly filled d shell, where ωB97X-D3(BJ) finds that lower. Those states were tested for stability only in that functional, from which the others start. The d⁰ molecules of Cr, Ru and Os were tested too, unless a doubt says otherwise, but are taken as open shells only where all four functionals prefer that by 8 kJ/mol or more, since exact exchange favours it. Other singlet molecules are restricted and untested. r²SCAN has no exact exchange, and usually puts barriers too low. Spin–orbit coupling is left out, but for the levels of free O, OH and halogen atoms, which are from separate first-order PBE0 runs in our DFT code.", "CCSD(T)": "On restricted Hartree–Fock orbitals with a frozen core, in def2-TZVPP, plus MP2's change on going to def2-QZVPP. It isn't extrapolated to a complete basis. Transition metals' outer s and p shells, and the d shells of Ga to Br and In to I, are correlated in these valence bases with no counterpoise correction, which overbinds their saddles and complexes (by up to 26 kJ/mol, or 39%, in a few tests in MP2).", "thermal_terms": "Ideal gases at 1 bar, of rigid rotors with unscaled harmonic vibrations, each in one conformer. The entropy of modes under about 100 cm⁻¹ is damped by Grimme's formula. All the methods share these terms.", "rates": "Transition-state theory from the free reactants over each saddle, with Eckart's tunnelling. That is in series with their meeting, as hard spheres 5 Å across, and with the products' parting, by detailed balance with such a meeting (or for a single product, with its falling apart at kT/h). They're forward rates, in the limit of high pressure, with any complex in a steady state. An error of 10 kJ/mol changes one eightfold at 300 °C. The shared entropies' error can be tenfold too, and isn't in the spread."}, "known_errors": ["Against measurements on small molecules, ωB97M-V missed three of our five marks. Its reaction enthalpies are off by 7 kJ/mol on average (8%) in 27 cases with no transition metal, which passed, and by 20 (24%) in 14 with one, which missed. Its 16 rates of abstraction are off threefold on average, which passed. Its 12 other rates are off twentyfold, and their changes between like cases by 106%, which missed. The worst are its only two of transition metals: Ti(NMe2)4 with NH3 is ten million times too slow, for no known reason, and Fe(CO)4 with H2, which changes spin, 20,000 times too fast. Its 20 activation energies are off by 7 kJ/mol (42%), which missed. In that order CCSD(T), which lacks that Ti case, is off by 6%, 16%, elevenfold, eightfold and 21%. Four more cases have no calculated rate. Nearly all the rates are of silanes and germanes, and none is of Mo, W, Ru, Rh or Ir, nor of an exchange between centres, a silylation, an addition to an oxo or a transfer of O.", "In 47 random cases with a rate, most of them small, a separate search from other random starts gave one over ten times higher in 1 (2%), by 300,000 times, and over ten times lower in 2.", "DFT refines only the potential's lowest saddle for a stage, unless that fails. "], "molecules": {"Ga(CH3)3": {"spin": "singlet", "reacting_bonds": ["Ga–C 1.97 Å, order 1.03"], "charges_e": ["Ga +0.52"], "dipole_D": 0.0, "symmetry_number": 6}, "AlH3": {"spin": "singlet", "reacting_bonds": ["Al–H 1.59 Å, order 0.95"], "charges_e": ["Al +0.49"], "dipole_D": 0.0, "symmetry_number": 6}, "GaH(CH3)2": {"spin": "singlet", "reacting_bonds": ["Ga–H 1.58 Å, order 0.94"], "charges_e": ["Ga +0.47"], "dipole_D": 0.68, "symmetry_number": 2}, "AlH2(CH3)": {"spin": "singlet", "reacting_bonds": ["Al–C 1.95 Å, order 1.07"], "charges_e": ["Al +0.52"], "dipole_D": 0.82, "symmetry_number": 2}}, "reaction_enthalpy_at_298_K_kJ_mol": {"ωB97M-V": -12.8, "PW6B95-D3(BJ)": -12.8, "PBE0-D3(BJ)": -13.0, "r²SCAN-D4": -14.4, "CCSD(T)": -7.2, "range": "7.2 kJ/mol, 60% of their mean size", "signs": "agree"}, "of_which_zero_point_kJ_mol": 1.5, "reaction_entropy_at_298_K_J_mol_K": 24.0, "ωB97M-V_reaction_free_energy_at_1_bar_kJ_mol": {"100 °C": -21.9, "200 °C": -24.4, "300 °C": -26.9, "400 °C": -29.4}, "paths": [{"whole_spin": "singlet", "tries": 64, "path": "The lowest found. A lower one may exist.", "stages": [{"no_barrier": "On the potential the free reactants can fall together into an intermediate with both the old and the new bonds with no barrier. ωB97X-D3(BJ) single points at 26 places on that approach, from +2 to -132 kJ/mol over those molecules in their lowest spins, show none over 4 kJ/mol, though one between two of them wouldn't show, and that functional and basis tend to bind more than ωB97M-V does."}, {"no_barrier": "On the potential the free products can fall together into an intermediate with both the old and the new bonds with no barrier. ωB97X-D3(BJ) single points at 21 places on that approach, from +2 to -120 kJ/mol over those molecules in their lowest spins, show none over 4 kJ/mol, though one between two of them wouldn't show, and that functional and basis tend to bind more than ωB97M-V does."}], "lowest_complexes_found": [{"what": "the products' complex", "enthalpy_over_the_free_reactants_at_298_K_kJ_mol": {"ωB97M-V": -131.9, "PW6B95-D3(BJ)": -140.4, "PBE0-D3(BJ)": -145.3, "r²SCAN-D4": -150.3, "range": "18.4 kJ/mol, 13% of their mean size", "signs": "agree"}, "entropy_at_298_K_J_mol_K": -148.6, "parting": ["Ga–C 3.90 Å, order 0.00", "Al–H 1.74 Å, order 0.50"], "forming": ["Ga–H 1.76 Å, order 0.43", "Al–C 1.95 Å, order 1.09"], "other_bonds_between_the_two": ["Ga–Al 2.59 Å, order 0.32", "Ga–H 1.76 Å, order 0.43"], "charge_on_the_first_reactants_atoms_e": -0.03}, {"what": "an intermediate with both the old and the new bonds", "enthalpy_over_the_free_reactants_at_298_K_kJ_mol": {"ωB97M-V": -97.8, "PW6B95-D3(BJ)": -103.8, "PBE0-D3(BJ)": -109.3, "r²SCAN-D4": -115.1, "range": "17.3 kJ/mol, 16% of their mean size", "signs": "agree"}, "entropy_at_298_K_J_mol_K": -150.1, "parting": ["Ga–C 2.23 Å, order 0.47", "Al–H 1.73 Å, order 0.47"], "forming": ["Ga–H 1.74 Å, order 0.44", "Al–C 2.10 Å, order 0.67"], "other_bonds_between_the_two": ["Ga–Al 2.57 Å, order 0.28"], "charge_on_the_first_reactants_atoms_e": 0.1}]}], "rates": {"no_saddle": "The methods enter only by the reaction's free energy, so their agreement says nothing of the rate's error.", "°C": [100, 200, 300, 400], "log10_rate_constant_cm3_per_molecule_and_s": {"hard spheres": [-9.3, -9.3, -9.3, -9.2]}, "ωB97M-V_log10_chance_per_collision": [0.0, 0.0, 0.0, 0.0], "ωB97M-V_limited_at_300_°C_by": "the reactants' meeting, so this is only a ceiling, and the need to line up can make the real rate far lower"}, "run_times": ["search over shapes, conformers and spins, with the learned potential OrbMol-v2, 4 runs (4 to 13 atoms): 13 to 23 s each on 4 vCPUs (AMD EPYC, Intel Xeon).", "ωB97X-D3(BJ) relaxations and vibrations, and single points in four functionals, in PySCF, 4 runs (4 to 13 atoms): 15 to 341 s each on 4 vCPUs (AMD EPYC, Intel Xeon).", "search for a reaction's path, with the learned potential OrbMol-v2 (17 atoms): 426 s on 16 vCPUs (AMD EPYC).", "ωB97X-D3(BJ) single points along a path, in PySCF, 2 runs (17 atoms): 157 to 208 s each on 8 vCPUs (AMD EPYC).", "ωB97X-D3(BJ) relaxation of a complex, its vibrations, and single points in four functionals, in PySCF, 2 runs (17 atoms): 474 to 491 s each on 8 vCPUs (AMD EPYC, Intel Xeon).", "CCSD(T) in a triple-zeta basis, and MP2 in that and a quadruple-zeta one, in PySCF, 2 runs (10 to 13 atoms): 109 to 567 s each on 8 vCPUs (Intel Xeon).", "CCSD(T) in a triple-zeta basis, and MP2 in that and a quadruple-zeta one, in PySCF, 2 runs (4 to 7 atoms): 7 to 32 s each on 4 vCPUs (AMD EPYC)."]}